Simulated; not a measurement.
{"property": "local vibrational modes of a defect", "host": "hexagonal La₂O₃", "formula": "La2O3", "defect": "Si on a site of La paired with a vacancy of La", "symbol": "Si_La–v_La", "charge": "-2", "space_group_of_the_host": "P-3m1", "series": ["Local modes of Si on a site of La paired with another defect, in hexagonal La₂O₃", "Local modes of Si_La–v_La in hexagonal La₂O₃, by charge", "Local modes of Si_La–v_La(-2) across hosts"], "method": "Every value is calculated by DFT, and not measured, in the plane-wave PAW program VASP 6.6.1, and is in the meta-GGA r²SCAN unless it's under another method's name. The cell has 70 sites, on the lattice of r²SCAN in our DFT code, with one mean-value k-point, a cutoff of 500 eV and the PAW files La_GW, O_GW_new and Si. Its charge has a uniform background, and its forces no correction for that. Each run began with a rough one in PBEsol, from neutral atoms, whose mismatch in charge can set off a BRMIX warning there. The form and spin that it starts from were the lowest at this charge in HSE06, in a search of many sites, shapes and spins in our DFT code, on an earlier build, in which this charge is stable for some Fermi levels. That leaves out states whose carrier spreads into the host's bands. Such a search misses a lower form in about 4% of cases. r²SCAN relaxed that start, and moved the light atom (Si#1) by ±0.02 Å along three axes. The other force constants began as the perfect supercell's in r²SCAN, with guessed springs for new bonds. Those that a local mode needs were then calculated, by further moves along it, until at least 95% of it lay along calculated moves. That analysis is by our own code. To compare methods, the screened hybrid HSE06 and the GGAs PBEsol and RPBE were each set to relax the defect in that cell, and to move it there along the highest of those modes, up to three (only the highest of a degenerate set), allowing for a small change in their shape. All keep that one lattice. Each method's own would change its values. There is no dispersion term, spin–orbit coupling, temperature or zero-point expansion of the lattice.", "lab_check": "For modes of heavier atoms, r²SCAN passed a check against 45 measured lines in semiconductors, with none in an oxide. It found no mode for one. Its harmonic values of the rest were 2.0% off on average and 9% at worst, and its changes between defects in one host were 8% off, with the right sign in 269 of the 270 that were over 3%. HSE06 was about 2% off, and PBEsol and RPBE 3 to 4% too low. Over both H and heavier atoms, 45 isotope shifts were 4.6% off. Most of the measured lines were read in abstracts, reviews and tables, and no mode in a gap of the host's bands was among them.", "known_error": "In 95 defects in oxides, nitrides and other crystals with wide gaps, a cell of about twice this size changed local modes by 0.5% on average and 2.6% at most, but for one that relaxed otherwise. A 2×2×2 k-mesh changed those of about 120 defects by 0.2% on average and 3% at most. Harder PAW files at 950 eV changed 115 defects' modes by 0.5% on average and 7% at most. Moving every atom changed three defects' by at most 0.2%. A mode near a band's edge can count as local in one cell and not in another, and one can be missed if it's weakly localised, above all in a gap, or if it lies mostly on a displaced neighbour. Under 1,000 cm⁻¹ HSE06's values, which come from its forces, are now and then rough. ", "definitions": "A local mode here lies outside the perfect crystal's phonon bands (over 1% above their top, or in a gap and 2.5% clear of them), and has at least 30% of its kinetic energy on the light atoms and their neighbours. The defect's other atoms may have modes of their own, which are given apart, and only where they were calculated and lie over 2% above the bands. The point group is that of the atoms within about 3 Å of the defect, to 0.05 Å. Modes that it makes degenerate are given as one, at their mean, since the cell's shape and its k-points can split them, and can lower the point group too. Wavenumbers are harmonic unless they're called anharmonic, and are for each element's commonest isotope. Whether a mode shows in infrared absorption or Raman scattering isn't calculated. A light atom's force constants and own wavenumbers are with every other atom held, along its three principal axes, and aren't lines of a spectrum. Its quartiles are those of the wavenumbers among which its kinetic energy along that axis is shared once all atoms move. Inside the host's bands these are rough, since they rest mostly on the perfect crystal's force constants, and are no sharp lines. A small v is a vacancy.", "structure_in_r²SCAN": {"shape": "One Si lies 0.82 Å from a 7-fold site of La, with 4 O at 1.64 to 1.67 Å. A 7-fold site of La is empty, 3.19 Å from the Si.", "point_group": "C1, but within 0.15 Å of Cs", "atoms_Å": {"Si#1": "0.000 0.000 0.000", "O#2": "-1.327 0.755 0.597", "O#3": "-0.029 0.046 -1.650", "O#4": "1.426 0.778 0.363", "O#5": "0.018 -1.645 0.286"}, "largest_force_left_eV/Å": 0.007}, "electrons_in_r²SCAN": {"net_spin_μB": 0, "least_gap_within_one_spin_at_the_k_point_eV": 4.2, "energies_of_other_net_spins_above_it_unrelaxed_eV": {"2 μB": 4.24}}, "top_of_the_host's_phonon_bands_in_r²SCAN": "552 cm⁻¹, from the force constants of a perfect cell of 120 sites. Those lack the long-range field of the longest longitudinal optical waves, which may lie higher, or in a gap. Without that field a gap among the optical bands can also close, and a mode in it then isn't listed.", "local_modes": [{"r²SCAN_wavenumber_cm⁻¹": 874, "degeneracy": 1, "lies": "58% above the host's phonon bands", "motion": "It mainly stretches O#2–Si#1.", "shares_of_its_kinetic_energy": {"Si#1": 0.47, "O#2": 0.37, "O#3": 0.11}, "moves_for_a_longest_of_1": {"Si#1": "0.60 -0.34 -0.51", "O#2": "-0.80 0.45 0.39", "O#3": "0.00 -0.02 0.54", "O#4": "-0.20 -0.07 -0.03", "O#5": "-0.04 0.21 -0.02"}, "changes_of_bonds_with_those_moves": {"Si#1–O#2": 1.83, "Si#1–O#3": -1.04, "Si#1–O#4": -0.45, "Si#1–O#5": -0.46}, "direction_of_Si#1's_move": "53° from the c axis", "isotopes_in_r²SCAN": [{"change": "³⁰Si in place of ²⁸Si at Si#1", "wavenumber_cm⁻¹": 861, "shift_cm⁻¹": -13.8}, {"change": "¹⁸O in place of ¹⁶O at O#2", "wavenumber_cm⁻¹": 861, "shift_cm⁻¹": -14.0}], "by_method_cm⁻¹": {"r²SCAN": 874, "HSE06": 887, "PBEsol": 849, "RPBE": 849}, "methods'_range_as_%_of_their_mean": 4.4}, {"r²SCAN_wavenumber_cm⁻¹": 828, "degeneracy": 1, "lies": "50% above the host's phonon bands", "motion": "It mainly stretches O#3–Si#1.", "shares_of_its_kinetic_energy": {"O#3": 0.5, "Si#1": 0.3, "O#2": 0.16}, "moves_for_a_longest_of_1": {"Si#1": "0.36 -0.03 0.45", "O#2": "-0.47 0.25 0.19", "O#3": "-0.03 0.04 -1.00", "O#4": "-0.11 -0.05 -0.06", "O#5": "-0.02 -0.19 0.02"}, "changes_of_bonds_with_those_moves": {"Si#1–O#2": 0.71, "Si#1–O#3": 1.46, "Si#1–O#4": -0.52}, "direction_of_Si#1's_move": "39° from the c axis", "isotopes_in_r²SCAN": [{"change": "³⁰Si in place of ²⁸Si at Si#1", "wavenumber_cm⁻¹": 821, "shift_cm⁻¹": -7.4}, {"change": "¹⁸O in place of ¹⁶O at O#3", "wavenumber_cm⁻¹": 801, "shift_cm⁻¹": -27.7}], "by_method_cm⁻¹": {"r²SCAN": 828, "HSE06": 838, "PBEsol": 802, "RPBE": 803}, "methods'_range_as_%_of_their_mean": 4.4}, {"r²SCAN_wavenumber_cm⁻¹": 816, "degeneracy": 1, "lies": "48% above the host's phonon bands", "shares_of_its_kinetic_energy": {"Si#1": 0.45, "O#4": 0.31, "O#5": 0.18, "O#3": 0.03}, "moves_for_a_longest_of_1": {"Si#1": "-0.40 -0.81 0.07", "O#2": "-0.15 0.17 0.08", "O#3": "0.02 0.04 -0.31", "O#4": "0.84 0.49 0.25", "O#5": "0.02 0.73 -0.17"}, "changes_of_bonds_with_those_moves": {"Si#1–O#2": 0.25, "Si#1–O#3": 0.4, "Si#1–O#4": 1.71, "Si#1–O#5": -1.56}, "direction_of_Si#1's_move": "86° from the c axis", "isotopes_in_r²SCAN": [{"change": "³⁰Si in place of ²⁸Si at Si#1", "wavenumber_cm⁻¹": 804, "shift_cm⁻¹": -12.2}], "by_method_cm⁻¹": {"r²SCAN": 816, "HSE06": 829, "PBEsol": 790, "RPBE": 793}, "methods'_range_as_%_of_their_mean": 4.8}, {"r²SCAN_wavenumber_cm⁻¹": 772, "degeneracy": 1, "lies": "40% above the host's phonon bands", "shares_of_its_kinetic_energy": {"O#5": 0.42, "O#4": 0.3, "Si#1": 0.17, "O#2": 0.09}, "moves_for_a_longest_of_1": {"Si#1": "-0.21 0.23 -0.36", "O#2": "-0.37 0.20 0.21", "O#3": "0.07 -0.03 -0.11", "O#4": "0.72 0.35 0.25", "O#5": "0.04 -0.96 0.26"}, "changes_of_bonds_with_those_moves": {"Si#1–O#2": 0.32, "Si#1–O#3": -0.26, "Si#1–O#4": 0.99, "Si#1–O#5": 1.28}, "isotopes_in_r²SCAN": [{"change": "³⁰Si in place of ²⁸Si at Si#1", "wavenumber_cm⁻¹": 767, "shift_cm⁻¹": -4.9}]}, {"r²SCAN_wavenumber_cm⁻¹": 557, "degeneracy": 1, "lies": "1% above the host's phonon bands, but so near them that the longest longitudinal optical waves, which the cell lacks, may reach it", "motion": "It's mostly a motion of other atoms, with under a tenth of its kinetic energy on Si#1.", "shares_of_its_kinetic_energy": {"O#3": 0.4, "O#5": 0.09, "O#4": 0.08, "Si#1": 0.08, "O#2": 0.06}, "moves_for_a_longest_of_1": {"Si#1": "0.17 0.29 0.04", "O#2": "-0.21 -0.32 -0.02", "O#3": "-0.51 -0.86 0.00", "O#4": "0.34 0.01 0.31", "O#5": "-0.19 0.28 -0.35"}, "isotopes_in_r²SCAN": [{"change": "³⁰Si in place of ²⁸Si at Si#1", "no_value": "It then mixes with other modes, or no longer counts as local."}, {"change": "¹⁸O in place of ¹⁶O at O#3", "no_value": "It then mixes with other modes, or no longer counts as local."}]}], "light_atoms_in_r²SCAN": [{"atom": "Si#1", "neighbours_Å": {"O#2": 1.639, "O#3": 1.651, "O#4": 1.665, "O#5": 1.67}, "principal_axes": [{"axis": "-0.69 0.40 0.60", "force_constant_eV/Å²": 44.6, "own_wavenumber_cm⁻¹": 658, "quartiles_cm⁻¹": [340, 530, 870]}, {"axis": "0.57 0.82 0.11", "force_constant_eV/Å²": 39.2, "own_wavenumber_cm⁻¹": 617, "quartiles_cm⁻¹": [270, 560, 820]}, {"axis": "0.44 -0.41 0.80", "force_constant_eV/Å²": 35.3, "own_wavenumber_cm⁻¹": 586, "quartiles_cm⁻¹": [160, 490, 820]}]}], "bonds_by_method_Å": {"mean from Si#1 to O#2, O#3, O#4 and O#5": {"r²SCAN": 1.656, "HSE06": 1.653, "PBEsol": 1.668, "RPBE": 1.669}}, "host_crystal": {"primitive_cell_Å": ["3.9352 0.0000 0.0000", "-1.9676 3.4080 0.0000", "0.0000 0.0000 6.1270"], "supercell_matrices": {"70 sites": [[2, -1, 0], [-1, -3, -1], [1, 3, -1]]}}, "run_times": ["r²SCAN relaxation, force constants and local modes, in VASP, in the small cell (69 atoms): 10,582 s on 16 vCPUs (AMD EPYC).", "HSE06 relaxation and displacements, in VASP, in the small cell (69 atoms): 10,356 s on 32 vCPUs (AMD EPYC).", "PBEsol relaxation and displacements, in VASP, in the small cell (69 atoms): 3,699 s on 16 vCPUs (AMD EPYC).", "RPBE relaxation and displacements, in VASP, in the small cell (69 atoms): 1,997 s on 16 vCPUs (AMD EPYC).", "r²SCAN single point at another spin, in VASP, in the small cell (69 atoms): 500 s on 16 vCPUs (AMD EPYC)."]}